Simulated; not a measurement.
{"series": "Ordered monolayers: R = butyl; bare Cu₂O(111); 4.84 molecules per nm²", "what_changes": "the head", "about": "These values are gathered from the members' own records, and the series may have further members that aren't given here. A pair of members is compared in the methods that have both. The methods disagree on it if two put it in opposite orders, each by more than any stated margin, and it's otherwise too close to tell if one is within that margin. Signs are counted likewise. A percentage is null where the mean size is within the margin. Agreement between methods doesn't show that they're right.", "quantities": [{"quantity": "the energy of the equation, per molecule, in eV", "methods_and_checks": ["Plane-wave PAW DFT in VASP 6.6.1, at 0 K with no vibrations. rev-vdW-DF2 relaxed the structures, and r²SCAN+rVV10, optB88-vdW and BEEF-vdW are single points on those. These calculations missed our marks against measured monolayers, as their changes of work function are off by 69 to 87%, mostly too negative, and their energies are unchecked. A second, harder search of 55 random layers found a packing over 0.1 eV lower for 3 of them, by up to 0.3 eV (16%). It moved their changes of work function, which depend strongly on the packing, by about 0.14 eV (12%) on average, and by up to 1.6 eV."], "members": [{"member": "R–COOH → RCOO* + H*", "note": "Not every molecule has a bond to the face, going by distances. Protons moved as it relaxed. In each cell the molecules have given 2 to the face, where by the equation they give 3. The values are of the relaxed structure. One of the face's Cu has moved by 1.2 Å under the layer, and the values include that change of the face.", "rev-vdW-DF2": -1.53, "r²SCAN+rVV10": -1.66, "optB88-vdW": -1.76, "BEEF-vdW": -1.24}, {"member": "R–NH₂ → RNH₂*", "note": "Not every molecule has a bond to the face, going by distances. One of the face's Cu has moved by 1.1 Å under the layer, and the values include that change of the face.", "rev-vdW-DF2": -1.53, "r²SCAN+rVV10": -1.62, "optB88-vdW": -1.71, "BEEF-vdW": -1.22}, {"member": "R–OH → RO* + H*", "note": "Not every molecule has a bond to the face, going by distances. Protons moved as it relaxed. In each cell the molecules have given none to the face, where by the equation they give 3. The values are of the relaxed structure. One of the face's Cu has moved by 1.5 Å under the layer, and the values include that change of the face.", "rev-vdW-DF2": -1.28, "r²SCAN+rVV10": -1.38, "optB88-vdW": -1.46, "BEEF-vdW": -0.98}, {"member": "R–PO(OH)₂ → RPO₃H* + H*", "note": "Not every molecule has a bond to the face, going by distances. Protons moved as it relaxed. In each cell the molecules have given 2 to the face, where by the equation they give 3. The values are of the relaxed structure. One of the face's Cu has moved by 1.1 Å under the layer, and the values include that change of the face.", "rev-vdW-DF2": -2.17, "r²SCAN+rVV10": -2.37, "optB88-vdW": -2.44, "BEEF-vdW": -1.68}, {"member": "R–SH → RS* + H*", "note": "The molecules have pulled 1 Cu a cell out of the face, so they may go on to etch it.", "rev-vdW-DF2": -1.9, "r²SCAN+rVV10": -2.05, "optB88-vdW": -2.06, "BEEF-vdW": -1.62}, {"member": "R–SO₃H → RSO₃* + H*", "note": "Not every molecule has a bond to the face, going by distances. Protons moved as it relaxed. In each cell the molecules have given 2 to the face, where by the equation they give 3. The values are of the relaxed structure. One of the face's Cu has moved by 0.9 Å under the layer, and the values include that change of the face.", "rev-vdW-DF2": -1.83, "r²SCAN+rVV10": -2.04, "optB88-vdW": -2.11, "BEEF-vdW": -1.52}], "agreement": {"margin": 0.1, "all methods": {"on_each_member's_sign": {"agree": 6, "disagree": 0}, "on_each_pair's_order": {"agree": 12, "disagree": 0, "too_close_to_tell": 3}}, "r²SCAN+rVV10 against rev-vdW-DF2": {"on_each_member's_sign": {"agree": 6, "disagree": 0}, "on_each_pair's_order": {"agree": 13, "disagree": 0, "too_close_to_tell": 2}, "mean_difference": -0.147, "mean_absolute_difference_as_percent_of_the_mean_size": 8.6, "mean_absolute_difference_in_changes_between_members_as_percent_of_their_mean_size": 15.7}, "optB88-vdW against rev-vdW-DF2": {"on_each_member's_sign": {"agree": 6, "disagree": 0}, "on_each_pair's_order": {"agree": 13, "disagree": 0, "too_close_to_tell": 2}, "mean_difference": -0.217, "mean_absolute_difference_as_percent_of_the_mean_size": 12.7, "mean_absolute_difference_in_changes_between_members_as_percent_of_their_mean_size": 15.7}, "BEEF-vdW against rev-vdW-DF2": {"on_each_member's_sign": {"agree": 6, "disagree": 0}, "on_each_pair's_order": {"agree": 12, "disagree": 0, "too_close_to_tell": 3}, "mean_difference": 0.33, "mean_absolute_difference_as_percent_of_the_mean_size": 19.3, "mean_absolute_difference_in_changes_between_members_as_percent_of_their_mean_size": 19.1}}}, {"quantity": "the change of work function, in eV", "methods_and_checks": ["Plane-wave PAW DFT in VASP 6.6.1, at 0 K with no vibrations. rev-vdW-DF2 relaxed the structures, and r²SCAN+rVV10, optB88-vdW and BEEF-vdW are single points on those. These calculations missed our marks against measured monolayers, as their changes of work function are off by 69 to 87%, mostly too negative, and their energies are unchecked. A second, harder search of 55 random layers found a packing over 0.1 eV lower for 3 of them, by up to 0.3 eV (16%). It moved their changes of work function, which depend strongly on the packing, by about 0.14 eV (12%) on average, and by up to 1.6 eV."], "members": [{"member": "R–COOH → RCOO* + H*", "note": "Not every molecule has a bond to the face, going by distances. Protons moved as it relaxed. In each cell the molecules have given 2 to the face, where by the equation they give 3. The values are of the relaxed structure. One of the face's Cu has moved by 1.2 Å under the layer, and the values include that change of the face.", "rev-vdW-DF2": -1.56, "r²SCAN+rVV10": -1.59, "optB88-vdW": -1.54, "BEEF-vdW": -1.42}, {"member": "R–NH₂ → RNH₂*", "note": "Not every molecule has a bond to the face, going by distances. One of the face's Cu has moved by 1.1 Å under the layer, and the values include that change of the face.", "rev-vdW-DF2": -2.37, "r²SCAN+rVV10": -2.39, "optB88-vdW": -2.37, "BEEF-vdW": -2.31}, {"member": "R–OH → RO* + H*", "note": "Not every molecule has a bond to the face, going by distances. Protons moved as it relaxed. In each cell the molecules have given none to the face, where by the equation they give 3. The values are of the relaxed structure. One of the face's Cu has moved by 1.5 Å under the layer, and the values include that change of the face.", "rev-vdW-DF2": -1.63, "r²SCAN+rVV10": -1.66, "optB88-vdW": -1.64, "BEEF-vdW": -1.58}, {"member": "R–PO(OH)₂ → RPO₃H* + H*", "note": "Not every molecule has a bond to the face, going by distances. Protons moved as it relaxed. In each cell the molecules have given 2 to the face, where by the equation they give 3. The values are of the relaxed structure. One of the face's Cu has moved by 1.1 Å under the layer, and the values include that change of the face.", "rev-vdW-DF2": -1.25, "r²SCAN+rVV10": -1.25, "optB88-vdW": -1.24, "BEEF-vdW": -1.11}, {"member": "R–SH → RS* + H*", "note": "The molecules have pulled 1 Cu a cell out of the face, so they may go on to etch it.", "rev-vdW-DF2": -0.96, "r²SCAN+rVV10": -0.95, "optB88-vdW": -0.96, "BEEF-vdW": -0.84}, {"member": "R–SO₃H → RSO₃* + H*", "note": "Not every molecule has a bond to the face, going by distances. Protons moved as it relaxed. In each cell the molecules have given 2 to the face, where by the equation they give 3. The values are of the relaxed structure. One of the face's Cu has moved by 0.9 Å under the layer, and the values include that change of the face.", "rev-vdW-DF2": -1.43, "r²SCAN+rVV10": -1.46, "optB88-vdW": -1.44, "BEEF-vdW": -1.29}], "agreement": {"margin": 0.3, "all methods": {"on_each_member's_sign": {"agree": 6, "disagree": 0}, "on_each_pair's_order": {"agree": 9, "disagree": 0, "too_close_to_tell": 6}}, "r²SCAN+rVV10 against rev-vdW-DF2": {"on_each_member's_sign": {"agree": 6, "disagree": 0}, "on_each_pair's_order": {"agree": 10, "disagree": 0, "too_close_to_tell": 5}, "mean_difference": -0.0167, "mean_absolute_difference_as_percent_of_the_mean_size": 1.3, "mean_absolute_difference_in_changes_between_members_as_percent_of_their_mean_size": 3.6}, "optB88-vdW against rev-vdW-DF2": {"on_each_member's_sign": {"agree": 6, "disagree": 0}, "on_each_pair's_order": {"agree": 9, "disagree": 0, "too_close_to_tell": 6}, "mean_difference": 0.00167, "mean_absolute_difference_as_percent_of_the_mean_size": 0.5, "mean_absolute_difference_in_changes_between_members_as_percent_of_their_mean_size": 2.5}, "BEEF-vdW against rev-vdW-DF2": {"on_each_member's_sign": {"agree": 6, "disagree": 0}, "on_each_pair's_order": {"agree": 10, "disagree": 0, "too_close_to_tell": 5}, "mean_difference": 0.108, "mean_absolute_difference_as_percent_of_the_mean_size": 7.1, "mean_absolute_difference_in_changes_between_members_as_percent_of_their_mean_size": 8.5}}}]}